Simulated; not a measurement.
{"formula": "InMo2O7F", "space_group": "P2/c", "property": "elastic stiffness", "method": {"name": "r²SCAN, from the stresses under strains of about 1% with the atoms relaxed, at 0 K", "program": "dft", "known_error": "In our tests of r²SCAN on semiconductors and insulators without moments, the bulk modulus was typically 6% from the measured one (167 crystals), and the shear modulus 4%, mostly too high (57)."}, "notes": ["The constants are the independent ones, in Voigt's notation, with x along a and y in the plane of a and b.", "The first three moduli are a polycrystal's, as Hill's means of Reuss's and Voigt's bounds, and they give the sound speeds and the Debye temperature. The hydrostatic bulk modulus is a single crystal's, in the limit of zero pressure. The minimum conductivity is Cahill's estimate of what vibrations alone would carry in the same solid fully disordered, at high temperature, and isn't the crystal's.", "An elastically stable crystal can still have unstable vibrations.", "The remaining notes are on the crystal's structure and ground state.", "The gap in r²SCAN is typically 20 to 30% too narrow, by our tests."], "structure": {"cell": {"a": 4.138, "b": 6.387, "c": 11.281, "beta": 90.42}, "sites": [["In", "2e", 0, 0.2086, 0.25], ["Mo", "4g", 0.0946, 0.3226, 0.5934], ["O", "2e", 0, 0.5592, 0.25], ["O", "4g", 0.0018, 0.3489, 0.0675], ["O", "4g", 0.0142, 0.0637, 0.6311], ["O", "4g", 0.4934, 0.3356, 0.9038], ["F", "2f", 0.5, 0.2079, 0.25]], "relaxed_in": "r²SCAN", "starting_structure": "a guess, made by putting other elements into another crystal's structure, and relaxing or resizing it with learned potentials"}, "values": {"bulk_modulus_GPa": 106, "shear_modulus_GPa": 45.0, "young_modulus_GPa": 118, "poisson_ratio": 0.31, "elastically_stable": true, "elastic_constants_GPa": {"C11": 157, "C12": 47.4, "C13": 41.5, "C22": 214, "C23": 110, "C33": 218, "C44": 54.4, "C55": 37.1, "C66": 23.2, "C15": 1.3, "C25": 1.9, "C35": -4.3, "C46": -0.7}, "density_g_per_cm3": 4.88, "hydrostatic_bulk_modulus_GPa": 102, "bulk_modulus_bounds_GPa": [102, 110], "shear_modulus_bounds_GPa": [41.1, 49.0], "universal_anisotropy_index": 1.0, "bulk_over_shear_modulus": 2.35, "young_moduli_along_x_y_z_GPa": [145, 154, 159], "linear_compressibilities_along_x_y_z_per_TPa": [5.03, 2.28, 2.49], "longitudinal_sound_speed_km_per_s": 5.83, "transverse_sound_speed_km_per_s": 3.04, "mean_sound_speed_km_per_s": 3.4, "debye_temperature_K": 425, "minimum_lattice_thermal_conductivity_W_per_m_K": 1.2}, "ground_state": {"method": "r²SCAN", "program": "dft", "energy_above_hull_meV_per_atom": 0, "magnetic_order": "none"}, "run_times": {"this_property": ["r²SCAN relaxation in a fixed cell for the elastic constants, 9 runs (22 atoms, 60 k-points): from 9 s (2 steps) to 34 s (8 steps) on 16 vCPUs (AMD EPYC), summing to 3.0 min."]}}